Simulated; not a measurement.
{"material": "amorphous Ge₁₄As₁₀S₄₆.₄Te₂₉.₆", "family": "chalcogenide glasses", "design": {"Ge": 14, "As": 10, "Sb": 0, "Si": 0, "Ga": 0, "chalcogens": {"S": 61, "Te": 39}}, "nominal_atomic_percent": {"Ge": 14, "As": 10, "S": 46.36, "Te": 29.64}, "method": "One small cell of this glass, which a learned potential quenched from the melt. r²SCAN-D3 in the DFT code relaxed the atoms without spin, in a cell whose volume the potential had set, and HSE06 was run on the result. A gap lies between a cell's highest filled and lowest empty levels at Γ. The gap without tail states leaves about four orbitals per hundred atoms out of each band. The formation energy is from the elements' crystals, with no correction. The quench is many orders of magnitude faster than any real melt's, and the glass has no hydrogen or pores, so a deposited film may be denser or lighter. This composition may crystallise or unmix when it is really melted. In tests r²SCAN-D3 lowered the potential's resting cells by 20 to 75 meV/atom, so the potential's structures are approximate.", "check_against_measurements": "None of these values has been checked against measurements.", "atoms_in_the_cell": {"As": 8, "Ge": 11, "S": 37, "Te": 24}, "shows_crystalline_order": false, "formation_energy_ev_per_atom": -0.098, "r2scan_gap_ev": 1.141, "r2scan_gap_without_tail_states_ev": 1.707, "hse06_gap_ev": 1.531, "hse06_gap_without_tail_states_ev": 2.189, "relaxation": {"converged": true, "steps": 38, "energy_change_ev": -4.019, "largest_force_left_ev_per_angstrom": 0.055}, "structure_from_the_learned_potential": {"cubic_cell_side_angstrom": 13.508, "positions_angstrom": {"As": [[11.93, 10.918, 11.83], [6.853, 12.05, 12.089], [3.281, 9.278, 3.465], [6.496, 5.953, 11.652], [3.748, 7.338, 0.106], [8.85, 11.076, 3.099], [10.619, 8.968, 0.42], [12.599, 7.89, 7.876]], "Ge": [[4.284, 6.281, 5.784], [5.053, 0.662, 6.315], [0.245, 1.875, 4.956], [5.472, 9.303, 11.206], [13.3, 12.898, 6.492], [5.086, 6.014, 2.91], [9.26, 11.361, 9.542], [10.201, 11.445, 6.307], [5.473, 11.861, 3.767], [1.758, 8.55, 6.504], [3.255, 3.001, 6.439]], "S": [[6.907, 10.13, 3.77], [12.001, 1.191, 6.171], [7.145, 0.718, 6.991], [12.597, 8.984, 12.854], [10.689, 9.809, 10.265], [10.239, 12.757, 8.109], [3.701, 11.285, 2.516], [9.18, 12.622, 4.698], [1.502, 9.887, 4.72], [0.768, 9.397, 8.321], [1.177, 3.635, 5.964], [10.474, 5.596, 7.223], [6.213, 0.265, 2.883], [5.735, 4.219, 10.397], [12.318, 11.033, 5.703], [5.425, 4.203, 1.66], [13.014, 2.536, 2.971], [3.062, 5.922, 3.929], [4.478, 2.186, 4.76], [3.207, 12.511, 10.64], [3.574, 1.323, 7.884], [4.772, 12.006, 5.882], [6.307, 6.231, 4.777], [8.596, 12.927, 10.986], [0.419, 12.638, 8.621], [7.341, 9.825, 12.324], [8.789, 2.673, 9.309], [7.63, 10.242, 8.479], [8.548, 5.931, 7.378], [1.453, 13.507, 5.087], [10.463, 11.214, 0.056], [5.543, 7.349, 10.136], [5.483, 7.743, 1.514], [0.391, 6.787, 6.37], [3.694, 9.341, 12.552], [3.939, 8.224, 6.851], [4.125, 4.801, 7.432]], "Te": [[10.732, 4.996, 3.463], [7.784, 3.806, 2.286], [5.189, 11.44, 9.661], [9.088, 9.136, 6.796], [8.879, 3.199, 13.344], [0.732, 1.388, 9.466], [11.565, 8.902, 3.003], [1.638, 2.521, 1.719], [6.265, 1.989, 11.229], [2.565, 4.247, 11.484], [7.925, 12.983, 1.385], [13.016, 6.486, 2.54], [9.297, 7.329, 3.783], [12.852, 6.305, 10.026], [0.72, 4.507, 0.017], [1.719, 8.443, 1.456], [11.956, 1.702, 10.96], [10.235, 5.639, 13.056], [4.247, 1.765, 13.203], [11.025, 3.597, 9.074], [2.064, 6.68, 10.168], [3.46, 12.636, 13.02], [7.664, 3.13, 7.247], [8.97, 6.349, 10.714]]}}, "structure_relaxed_by_dft": {"cubic_cell_side_angstrom": 13.508, "positions_angstrom": {"As": [[12.564, 10.137, 11.793], [6.849, 12.072, 12.065], [3.176, 9.526, 3.285], [6.311, 5.722, 11.672], [3.142, 7.542, 13.459], [8.953, 10.666, 2.906], [10.889, 8.769, 0.672], [12.808, 8.195, 7.72]], "Ge": [[4.265, 6.413, 5.586], [5.383, 0.965, 5.865], [0.212, 1.737, 5.504], [5.284, 9.292, 11.161], [12.879, 12.857, 7.046], [4.627, 6.095, 2.651], [9.392, 11.157, 9.693], [9.873, 11.295, 6.322], [5.572, 11.993, 3.343], [1.997, 8.778, 6.412], [3.348, 3.063, 6.469]], "S": [[6.757, 10.13, 3.1], [11.752, 1.184, 6.436], [7.52, 1.42, 5.718], [12.416, 8.018, 12.698], [10.996, 9.661, 10.106], [9.555, 12.67, 8.03], [3.627, 11.531, 2.337], [9.243, 12.304, 4.426], [1.691, 10.29, 4.826], [1.099, 9.492, 8.326], [1.171, 3.498, 6.507], [10.096, 6.173, 7.925], [6.206, 0.347, 2.292], [5.919, 4.093, 10.12], [12.098, 10.982, 6.118], [4.6, 4.284, 1.372], [13.283, 2.153, 3.351], [2.776, 6.196, 3.94], [4.168, 2.352, 4.533], [3.092, 12.189, 10.226], [4.299, 1.504, 7.765], [5.159, 12.293, 5.532], [6.113, 6.182, 4.336], [9.022, 12.565, 11.358], [13.08, 12.663, 9.259], [6.968, 9.837, 12.55], [9.001, 2.822, 8.469], [7.758, 9.782, 9.062], [8.133, 6.032, 8.283], [1.283, 13.369, 5.958], [11.477, 10.962, 0.052], [5.398, 7.257, 10.224], [4.984, 7.833, 1.3], [0.587, 7.078, 6.165], [3.342, 9.466, 12.285], [4.201, 8.396, 6.592], [4.093, 5.015, 7.278]], "Te": [[10.346, 4.399, 4.725], [8.916, 2.735, 2.89], [5.19, 11.192, 9.339], [8.71, 9.034, 6.797], [10.308, 3.383, 0.687], [0.375, 1.328, 9.988], [12.122, 8.246, 2.992], [2.443, 3.299, 1.866], [6.757, 2.261, 11.43], [2.372, 4.163, 11.245], [7.948, 13.157, 0.784], [12.78, 4.55, 3.425], [9.484, 8.246, 3.992], [12.787, 6.365, 9.666], [0.795, 4.527, 0.024], [1.376, 8.931, 1.437], [11.601, 2.632, 10.704], [9.38, 5.989, 0.459], [4.362, 1.745, 12.757], [11.173, 3.908, 8.164], [1.978, 6.631, 10.141], [3.591, 12.623, 12.533], [7.598, 3.715, 6.749], [8.878, 6.19, 11.259]]}}, "run_times": ["a learned potential's quench at 0.5 K/ps in LAMMPS, 4 melts to a run, 4 runs (399 to 401 atoms): 5,087 to 6,364 s each on 4 vCPUs (AMD EPYC).", "a learned potential's quench of 6 small cells in LAMMPS (80 atoms): 367 s on 4 vCPUs (AMD EPYC).", "r²SCAN-D3 relaxation, 6 runs (78 to 82 atoms): 122 to 375 s each on 16 vCPUs (AMD EPYC).", "r²SCAN-D3 single point, 6 runs (78 to 82 atoms): 7 to 15 s each on 16 vCPUs (AMD EPYC, Intel Xeon).", "HSE06 single point, 6 runs (78 to 82 atoms): 32 to 45 s each on 16 vCPUs (AMD EPYC, Intel Xeon)."]}